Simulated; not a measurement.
{"material": "Fm-3m NbC(100) on Pnma GeS(100)", "family": "metals on semiconductors and insulators", "design": {"substrate": "GeS", "film": "NbC", "fit": 1}, "method": "One abrupt interface between two stoichiometric slabs in vacuum, at 0 K, with the film strained to the substrate. Indices are on the axes of each space group's standard setting. Each crystal was relaxed beforehand in r²SCAN+rVV10 in VASP. The learned potential PET-MAD ranked its faces and endings, and with D3 chose the arrangement, and but for magnetic metals and some other magnets set the film's thinning and inner displacements and each slab's far face, which DFT holds as they are. r²SCAN+rVV10 in our DFT code (PAW, 480 eV, dipole correction) relaxed up to 6 Å on each side of the interface, and the same atoms of each slab alone, for up to three pairs of endings. The values are those of the pair with the highest work of separation less the cost of its two cuts, which is the potential's less what the bare slabs gain in DFT. Band edges are those of the unstrained bulk crystals in HSE06, plus any spin–orbit shift from r²SCAN in VASP, lined up by the atoms' potentials in each slab's middle, and followed to the interface along any field there.", "check_against_measurements": {"summary": "The barriers were compared with published measurements on 249 pairs, whatever face was measured and with a pair's two barriers related by its measured gap, and were 0.45 eV off for electrons and 0.53 for holes (root mean square), with the largest misses on wide gaps. Their differences between two substrates under one metal beat predicting none, though for electrons only narrowly without the gaps of over 5 eV, but those between two metals on one substrate didn't: they were 0.44 eV off against 0.38, though 70% of those measured at 0.2 eV or more had the right sign. The works were compared with those of 62 pairs, mostly from liquid drops on ceramics or glass and then raised by 28% (the median by which the solid metals' calculated surface energies exceed their liquids' measured surface tensions), and were 0.76 J/m² too high on average, most of all on nitrides, SiC and diamond, and their differences were worse than predicting none (1.04 against 0.54 J/m²). The dipole is unchecked. Where two metals' barriers were calculated to differ by 0.65 eV or more, the measured difference was typically a third of that, so a ranking of metals is the calculation's, and may not hold in real contacts. The 25 electron barriers that were calculated at 0.6 eV or less, with 1.5 eV or more for holes, were 0.5 eV too low on average. About a fifth of the library was added after this comparison: most of its magnets, ordered alloys and semimetals, every crystal of over 24 atoms, and those with Pr, Nd or a noble gas. Eleven electron barriers with those metals, seven of them Cr's, were then 0.77 eV off, or 0.43 without Cr on BN, which was 2.2 eV too low. Three more were stopped unfinished.", "properties": {"electron barrier": {"bar": "missed, with an error in a change of substrate of 0.63 eV, against a bar of 0.40 and 1.31 for predicting no change", "least_change_taken_as_resolved": "0.65 eV"}, "hole barrier": {"bar": "missed, with an error in a change of substrate of 0.80 eV, against a bar of 0.40 and 1.71 for predicting no change", "least_change_taken_as_resolved": "0.8 eV"}}, "failed": {"a barrier's change between two metals on one substrate": "an error of 0.44 eV, against a bar of 0.40 and 0.38 for predicting no change", "work of separation": "an error in a change of 1.04 J/m², against a bar of 0.45 and 0.54 for predicting no change"}}, "warnings": ["Nothing tests how far the two crystals would react in time, or whether this interface could be grown. Other faces, endings or oxygen contents can give very different values."], "caution": "Some of these results are doubtful; see the notes after them.", "substrate": {"formula": "GeS", "space_group": "Pnma", "lattice_lengths_A": [10.519, 3.602, 4.409], "face": "(100)", "cells_in_the_ending": 1, "outer_planes_before_relaxing": "GeS, GeS at 2.5 Å", "on_the_relaxed_bare_face": "each element's outermost atom lies at a depth of 0.0 Å for Ge and 0.3 Å for S", "hse06_gap_eV": 1.69, "r2scan_rvv10_gap_without_spin_orbit_coupling_eV": 1.3, "spin_orbit_coupling_included": true, "bare_ionisation_energy_eV": 5.16, "bare_electron_affinity_eV": 3.47}, "film": {"formula": "NbC", "space_group": "Fm-3m", "lattice_lengths_A": [4.475, 4.475, 4.475], "face": "(100)", "cells_in_the_ending": 1, "outer_planes_before_relaxing": "NbC, NbC at 2.2 Å", "on_the_relaxed_bare_face": "each element's outermost atom lies at a depth of 0.0 Å for C and 0.2 Å for Nb", "note": "The lattice lengths are the unstrained crystal's, and the bare levels the strained film's.", "bare_work_function_eV": 3.62}, "fit": "8 cells of NbC(100) on 5 of GeS(100), with [001] along [001], in 79.4 Å² and 196 atoms; the film is strained by +0.6% and −1.5% in the plane and +0.3% along its normal", "values": {"electron_barrier_eV": 0.34, "hole_barrier_eV": 1.35, "work_of_separation_J_per_m2": 0.76, "shortest_distance_across_A": 2.79, "interface_dipole_eV": -0.19}, "standard_errors": {}, "definitions": {"electron_barrier_eV": "The substrate's conduction edge less the Fermi level.", "hole_barrier_eV": "The Fermi level less the substrate's valence edge.", "work_of_separation_J_per_m2": "The energy to part the interface into two relaxed slabs, with the film still strained.", "shortest_distance_across_A": "The shortest distance between an atom of the substrate and one of the film.", "interface_dipole_eV": "How far joining raises the film's levels against the substrate's, from where a common vacuum level puts them."}, "search": ["the learned potential PET-MAD, with D3's dispersion, relaxed 32 placings, and has a work of separation of 0.67 J/m² for this one", "GeS ends, before relaxing and in one cell of its face, in GeS, GeS at 2.5 Å", "NbC ends, before relaxing and in one cell of its face, in NbC, NbC at 2.2 Å"], "other_endings": [], "bonding": "shortest distance across 2.79 Å (Nb–Ge, the film's atom first); contacts within 1.17 times their covalent radii and 0.7 Å of both atoms' shortest: Nb–Ge 5.0 per nm² at 2.79–3.18 Å, Nb–S 3.8 per nm² at 2.85–3.07 Å", "structure": {"cell_A": [[0.0, 4.409, 0.0], [-18.01, 0.0, 0.0], [0.0, 0.0, 51.2]], "symbols": "Ge S S Ge Ge S S Ge Ge S S Ge Ge S S Ge Ge S S Ge Ge S S Ge Ge S S Ge Ge S S Ge Ge S S Ge Ge S S Ge Ge S S Ge Ge S S Ge Ge S S Ge Ge S S Ge Ge S S Ge Ge S S Ge Ge S S Ge Ge S S Ge Ge S S Ge Ge S S Ge Ge S S Ge Ge S S Ge Ge S S Ge Ge S S Ge Ge S S Ge Nb C Nb C Nb C Nb C Nb C Nb C Nb C Nb C Nb C Nb C Nb C Nb C Nb C Nb C Nb C Nb C Nb C Nb C Nb C Nb C Nb C Nb C Nb C Nb C Nb C Nb C Nb C Nb C Nb C Nb C Nb C Nb C Nb C Nb C Nb C Nb C Nb C Nb C Nb C Nb C Nb C Nb C Nb C Nb C Nb C Nb C Nb C Nb C", "substrate_atoms": 100, "positions_from_the_learned_potential_A": [[-11.71, 2.65, 6.58], [-13.51, 4.25, 6.89], [-11.7, 2.06, 8.92], [-13.5, 0.46, 9.22], [-11.71, 3.83, 11.94], [-13.51, 2.24, 12.24], [-11.71, 0.03, 14.3], [-13.51, 1.63, 14.6], [-11.71, 2.78, 17.2], [-13.51, 4.38, 17.49], [-11.71, 2.17, 19.56], [-13.51, 0.58, 19.86], [-11.71, 3.83, 22.46], [-13.51, 2.24, 22.75], [-11.71, 0.03, 24.82], [-13.51, 1.63, 25.12], [-11.7, 2.68, 27.63], [-13.51, 4.28, 27.85], [-11.8, 2.11, 29.99], [-13.51, 0.4, 30.22], [-8.11, 2.65, 6.58], [-9.9, 4.25, 6.89], [-8.1, 2.06, 8.92], [-9.9, 0.46, 9.22], [-8.1, 3.83, 11.94], [-9.91, 2.24, 12.24], [-8.1, 0.03, 14.3], [-9.91, 1.63, 14.6], [-8.1, 2.78, 17.2], [-9.91, 4.38, 17.49], [-8.1, 2.17, 19.56], [-9.91, 0.58, 19.86], [-8.1, 3.83, 22.46], [-9.91, 2.24, 22.75], [-8.1, 0.03, 24.82], [-9.91, 1.63, 25.12], [-8.13, 2.66, 28.01], [-9.88, 4.28, 28.11], [-8.35, 2.03, 30.46], [-10.17, 0.42, 30.47], [-4.5, 2.65, 6.58], [-6.3, 4.25, 6.89], [-4.5, 2.06, 8.92], [-6.3, 0.46, 9.22], [-4.5, 3.83, 11.94], [-6.3, 2.24, 12.24], [-4.5, 0.03, 14.3], [-6.3, 1.63, 14.6], [-4.5, 2.78, 17.2], [-6.3, 4.38, 17.49], [-4.5, 2.17, 19.56], [-6.3, 0.58, 19.86], [-4.5, 3.83, 22.46], [-6.3, 2.24, 22.75], [-4.5, 0.03, 24.82], [-6.3, 1.63, 25.12], [-4.5, 2.7, 28.21], [-6.32, 4.26, 28.49], [-4.51, 1.98, 30.64], [-6.47, 0.54, 30.8], [-0.9, 2.65, 6.58], [-2.7, 4.25, 6.89], [-0.9, 2.06, 8.92], [-2.7, 0.46, 9.22], [-0.9, 3.83, 11.94], [-2.7, 2.24, 12.24], [-0.9, 0.03, 14.3], [-2.7, 1.63, 14.6], [-0.9, 2.78, 17.2], [-2.7, 4.38, 17.49], [-0.9, 2.17, 19.56], [-2.7, 0.58, 19.86], [-0.9, 3.83, 22.46], [-2.7, 2.24, 22.75], [-0.9, 0.03, 24.82], [-2.7, 1.63, 25.12], [-0.88, 2.67, 28.02], [-2.69, 4.27, 28.49], [-0.66, 2.03, 30.47], [-2.54, 0.54, 30.8], [-15.31, 2.65, 6.58], [-17.11, 4.25, 6.89], [-15.31, 2.06, 8.92], [-17.11, 0.46, 9.22], [-15.31, 3.83, 11.94], [-17.11, 2.24, 12.24], [-15.31, 0.03, 14.3], [-17.11, 1.63, 14.6], [-15.31, 2.78, 17.2], [-17.11, 4.38, 17.49], [-15.31, 2.17, 19.56], [-17.11, 0.58, 19.86], [-15.31, 3.83, 22.46], [-17.11, 2.24, 22.75], [-15.31, 0.03, 24.82], [-17.11, 1.63, 25.12], [-15.32, 2.68, 27.64], [-17.14, 4.28, 28.11], [-15.22, 2.11, 30.0], [-16.85, 0.42, 30.48], [-2.25, 2.1, 44.4], [-2.25, 4.31, 44.62], [-2.25, 4.31, 42.28], [-2.25, 2.1, 42.34], [-2.25, 2.1, 40.08], [-2.25, 4.31, 40.08], [-2.27, 4.31, 37.8], [-2.24, 2.1, 37.86], [-2.26, 2.1, 35.61], [-2.26, 4.31, 35.6], [-2.27, 4.29, 33.48], [-2.27, 2.11, 33.31], [-6.75, 2.1, 44.4], [-6.75, 4.31, 44.62], [-6.75, 4.31, 42.28], [-6.75, 2.1, 42.34], [-6.75, 2.1, 40.08], [-6.75, 4.31, 40.08], [-6.77, 4.31, 37.8], [-6.76, 2.1, 37.86], [-6.75, 2.1, 35.61], [-6.76, 4.31, 35.6], [-6.75, 4.29, 33.48], [-6.75, 2.11, 33.31], [-4.5, 4.31, 44.4], [-4.5, 2.1, 44.62], [-4.5, 2.1, 42.28], [-4.5, 4.31, 42.34], [-4.5, 4.31, 40.08], [-4.5, 2.1, 40.08], [-4.5, 2.1, 37.78], [-4.52, 4.31, 37.86], [-4.51, 4.31, 35.61], [-4.51, 2.1, 35.58], [-4.51, 2.11, 33.46], [-4.51, 4.31, 33.32], [-11.26, 2.1, 44.4], [-11.26, 4.31, 44.62], [-11.26, 4.31, 42.28], [-11.26, 2.1, 42.34], [-11.26, 2.1, 40.08], [-11.26, 4.31, 40.08], [-11.26, 4.31, 37.76], [-11.27, 2.1, 37.85], [-11.24, 2.1, 35.6], [-11.26, 4.31, 35.54], [-11.25, 4.31, 33.46], [-11.26, 2.11, 33.27], [-9.01, 4.31, 44.4], [-9.0, 2.1, 44.62], [-9.01, 2.1, 42.28], [-9.01, 4.31, 42.34], [-9.0, 4.31, 40.08], [-9.0, 2.1, 40.08], [-9.02, 2.1, 37.77], [-9.02, 4.3, 37.85], [-9.0, 4.31, 35.6], [-9.0, 2.1, 35.55], [-8.99, 2.11, 33.45], [-8.99, 4.31, 33.28], [-15.76, 2.1, 44.4], [-15.76, 4.31, 44.62], [-15.76, 4.31, 42.28], [-15.76, 2.1, 42.34], [-15.76, 2.1, 40.08], [-15.76, 4.31, 40.08], [-15.77, 4.31, 37.76], [-15.75, 2.1, 37.85], [-15.78, 2.1, 35.6], [-15.77, 4.31, 35.54], [-15.78, 4.31, 33.46], [-15.77, 2.11, 33.27], [-13.51, 4.31, 44.4], [-13.51, 2.1, 44.62], [-13.51, 2.1, 42.28], [-13.51, 4.31, 42.34], [-13.51, 4.31, 40.08], [-13.51, 2.1, 40.08], [-13.51, 2.1, 37.76], [-13.52, 4.31, 37.85], [-13.52, 4.31, 35.61], [-13.51, 2.1, 35.55], [-13.51, 2.11, 33.48], [-13.51, 4.3, 33.24], [-18.01, 4.31, 44.4], [-18.01, 2.1, 44.62], [-0.0, 2.1, 42.28], [-0.0, 4.31, 42.34], [-18.01, 4.31, 40.08], [-18.01, 2.1, 40.08], [-17.99, 2.1, 37.77], [-0.02, 4.31, 37.85], [-0.02, 4.31, 35.6], [-0.01, 2.1, 35.55], [-0.02, 2.11, 33.45], [-0.02, 4.31, 33.28]], "relaxed_positions_A": [[-11.71, 2.65, 6.58], [-13.51, 4.25, 6.89], [-11.7, 2.06, 8.92], [-13.5, 0.46, 9.22], [-11.71, 3.83, 11.94], [-13.51, 2.24, 12.24], [-11.71, 0.03, 14.3], [-13.51, 1.63, 14.6], [-11.71, 2.78, 17.2], [-13.51, 4.38, 17.49], [-11.71, 2.17, 19.56], [-13.51, 0.58, 19.86], [-11.71, 3.83, 22.46], [-13.51, 2.24, 22.75], [-11.71, 0.03, 24.82], [-13.51, 1.63, 25.12], [-11.7, 2.75, 27.57], [-13.51, 4.33, 27.78], [-11.81, 2.17, 29.91], [-13.51, 0.48, 30.16], [-8.11, 2.65, 6.58], [-9.9, 4.25, 6.89], [-8.1, 2.06, 8.92], [-9.9, 0.46, 9.22], [-8.1, 3.83, 11.94], [-9.91, 2.24, 12.24], [-8.1, 0.03, 14.3], [-9.91, 1.63, 14.6], [-8.1, 2.78, 17.2], [-9.91, 4.38, 17.49], [-8.1, 2.17, 19.56], [-9.91, 0.58, 19.86], [-8.1, 3.83, 22.46], [-9.91, 2.24, 22.75], [-8.1, 0.03, 24.82], [-9.91, 1.63, 25.12], [-8.14, 2.71, 27.96], [-9.89, 4.31, 28.06], [-8.34, 2.09, 30.39], [-10.19, 0.51, 30.43], [-4.5, 2.65, 6.58], [-6.3, 4.25, 6.89], [-4.5, 2.06, 8.92], [-6.3, 0.46, 9.22], [-4.5, 3.83, 11.94], [-6.3, 2.24, 12.24], [-4.5, 0.03, 14.3], [-6.3, 1.63, 14.6], [-4.5, 2.78, 17.2], [-6.3, 4.38, 17.49], [-4.5, 2.17, 19.56], [-6.3, 0.58, 19.86], [-4.5, 3.83, 22.46], [-6.3, 2.24, 22.75], [-4.5, 0.03, 24.82], [-6.3, 1.63, 25.12], [-4.5, 2.73, 28.15], [-6.32, 4.3, 28.41], [-4.51, 2.02, 30.56], [-6.47, 0.58, 30.71], [-0.9, 2.65, 6.58], [-2.7, 4.25, 6.89], [-0.9, 2.06, 8.92], [-2.7, 0.46, 9.22], [-0.9, 3.83, 11.94], [-2.7, 2.24, 12.24], [-0.9, 0.03, 14.3], [-2.7, 1.63, 14.6], [-0.9, 2.78, 17.2], [-2.7, 4.38, 17.49], [-0.9, 2.17, 19.56], [-2.7, 0.58, 19.86], [-0.9, 3.83, 22.46], [-2.7, 2.24, 22.75], [-0.9, 0.03, 24.82], [-2.7, 1.63, 25.12], [-0.87, 2.71, 27.97], [-2.68, 4.3, 28.41], [-0.66, 2.08, 30.39], [-2.54, 0.58, 30.71], [-15.31, 2.65, 6.58], [-17.11, 4.25, 6.89], [-15.31, 2.06, 8.92], [-17.11, 0.46, 9.22], [-15.31, 3.83, 11.94], [-17.11, 2.24, 12.24], [-15.31, 0.03, 14.3], [-17.11, 1.63, 14.6], [-15.31, 2.78, 17.2], [-17.11, 4.38, 17.49], [-15.31, 2.17, 19.56], [-17.11, 0.58, 19.86], [-15.31, 3.83, 22.46], [-17.11, 2.24, 22.75], [-15.31, 0.03, 24.82], [-17.11, 1.63, 25.12], [-15.31, 2.75, 27.57], [-17.12, 4.32, 28.07], [-15.2, 2.17, 29.91], [-16.83, 0.51, 30.44], [-2.26, 2.15, 44.34], [-2.26, 4.36, 44.56], [-2.26, 4.36, 42.22], [-2.26, 2.15, 42.27], [-2.26, 2.15, 40.02], [-2.26, 4.36, 40.02], [-2.26, 4.36, 37.75], [-2.26, 2.15, 37.8], [-2.27, 2.15, 35.55], [-2.26, 4.35, 35.54], [-2.27, 4.35, 33.42], [-2.27, 2.15, 33.28], [-6.76, 2.15, 44.34], [-6.76, 4.36, 44.56], [-6.76, 4.36, 42.22], [-6.76, 2.15, 42.27], [-6.76, 2.15, 40.02], [-6.76, 4.36, 40.02], [-6.76, 4.36, 37.75], [-6.76, 2.15, 37.8], [-6.75, 2.15, 35.55], [-6.76, 4.35, 35.54], [-6.75, 4.35, 33.42], [-6.75, 2.15, 33.28], [-4.51, 4.36, 44.34], [-4.51, 2.15, 44.56], [-4.51, 2.15, 42.22], [-4.51, 4.36, 42.27], [-4.51, 4.36, 40.02], [-4.51, 2.15, 40.02], [-4.51, 2.15, 37.75], [-4.51, 4.36, 37.8], [-4.51, 4.36, 35.56], [-4.51, 2.15, 35.53], [-4.51, 2.16, 33.4], [-4.51, 4.36, 33.28], [-11.26, 2.15, 44.34], [-11.26, 4.36, 44.56], [-11.26, 4.36, 42.22], [-11.26, 2.15, 42.27], [-11.26, 2.15, 40.02], [-11.26, 4.36, 40.02], [-11.27, 4.36, 37.73], [-11.26, 2.15, 37.78], [-11.25, 2.15, 35.53], [-11.26, 4.36, 35.49], [-11.24, 4.36, 33.38], [-11.25, 2.16, 33.24], [-9.01, 4.36, 44.34], [-9.01, 2.15, 44.56], [-9.01, 2.15, 42.22], [-9.01, 4.36, 42.27], [-9.01, 4.36, 40.02], [-9.01, 2.15, 40.02], [-9.02, 2.15, 37.74], [-9.01, 4.36, 37.79], [-9.01, 4.36, 35.54], [-9.01, 2.15, 35.5], [-8.99, 2.16, 33.39], [-8.99, 4.36, 33.26], [-15.77, 2.15, 44.34], [-15.77, 4.36, 44.56], [-15.77, 4.36, 42.22], [-15.77, 2.15, 42.27], [-15.77, 2.15, 40.02], [-15.77, 4.36, 40.02], [-15.76, 4.36, 37.73], [-15.76, 2.15, 37.78], [-15.78, 2.15, 35.53], [-15.77, 4.36, 35.5], [-15.79, 4.36, 33.38], [-15.78, 2.16, 33.24], [-13.52, 4.36, 44.34], [-13.51, 2.15, 44.56], [-13.52, 2.15, 42.22], [-13.52, 4.36, 42.27], [-13.51, 4.36, 40.02], [-13.51, 2.15, 40.02], [-13.52, 2.15, 37.73], [-13.52, 4.36, 37.78], [-13.52, 4.36, 35.54], [-13.51, 2.16, 35.49], [-13.52, 2.16, 33.4], [-13.52, 4.36, 33.24], [-18.02, 4.36, 44.34], [-18.02, 2.15, 44.56], [-0.01, 2.15, 42.22], [-0.01, 4.36, 42.27], [-18.02, 4.36, 40.02], [-18.02, 2.15, 40.02], [-18.02, 2.15, 37.74], [-0.01, 4.36, 37.79], [-0.01, 4.36, 35.54], [-0.01, 2.15, 35.5], [-0.03, 2.16, 33.39], [-0.03, 4.36, 33.26]], "largest_force_eV_per_A": 0.07}, "notes_on_the_results": {"known_limit": "Against measurements of liquid metals on crystals with a gap, this method's works of separation did worse than predicting no change. They are those of ideal, clean faces, and can be many times the measured ones, above all on diamond, SiC and nitrides. "}, "run_times": ["structure search with the learned potential PET-MAD and D3 (196 atoms): 315 s on 16 vCPUs (AMD EPYC).", "r²SCAN+rVV10 potentials and edges of a bulk crystal in our DFT code (8 atoms): 6 s on 16 vCPUs (Intel Xeon).", "HSE06 band edges of a bulk crystal in our DFT code (8 atoms): 6 s on 16 vCPUs (AMD EPYC).", "r²SCAN+rVV10 relaxation of a slab in our DFT code, 3 runs (96 to 196 atoms): 111 to 1,832 s each on 16 vCPUs (AMD EPYC, Intel Xeon).", "r²SCAN+rVV10 single point of a slab in our DFT code (196 atoms): 524 s on 60 vCPUs (Intel Xeon).", "r²SCAN+rVV10 single point of a slab in our DFT code, 2 runs (96 to 100 atoms): 84 to 85 s each on 16 vCPUs (AMD EPYC, Intel Xeon)."]}